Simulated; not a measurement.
{"series": "Adsorption of HfCl4 on the hydroxylated (100) faces of Si and Ge", "what_changes": "the share of Ge", "about": "These values are gathered from the members' own records, and the series may have further members that aren't given here. A pair of members is compared in the methods that have both. The methods disagree on it if two put it in opposite orders, each by more than any stated margin, and it's otherwise too close to tell if one is within that margin. Signs are counted likewise. A percentage is null where the mean size is within the margin. Agreement between methods doesn't show that they're right.", "quantities": [{"quantity": "adsorption energy, in eV", "methods_and_checks": ["Plane-wave PAW DFT, with one adsorbate in a periodic slab's cell. A learned potential proposed the poses, r²SCAN+rVV10 relaxed the best, and the other functionals took its lowest structure, which they relaxed again on metals and left as it was elsewhere, so another form may be lower in them. Each value is for the lowest structure found in which the adsorbate stays whole, counted from the clean slab and the free adsorbate, and is negative for binding. A member that reacted in every start, or in effect in its lowest structure, is missing. Reactions weren't searched for and no barrier was calculated, so a member with no remark on a lower product may be only metastable too. Members can also differ in their cell, as each one's coverage shows, and unlike surfaces in their slab's thickness and in how fully they're ended."], "members": [{"member": "Si(100)-(2×1), with one OH and one H on each dimer, and every OH on the same side of the row", "note": "0.8 per nm²; Hf bonded to the surface's O at 2.37 Å; counted from a metastable form of the clean slab; its class is unchecked against measurements", "r²SCAN+rVV10": -1.25, "rev-vdW-DF2": -1.05, "RPBE-D3": -0.87, "HSE06-D3": -1.36, "ωB97M-V": -1.45}, {"member": "Si₀.₅Ge₀.₅(100), with OH on each dimer's Si and H on its Ge, on alternate sides of the row", "note": "0.8 per nm²; Hf bonded to the surface's O at 2.26 Å, hydrogen-bonded; its class is unchecked against measurements", "r²SCAN+rVV10": -1.21, "rev-vdW-DF2": -1.05, "RPBE-D3": -1.0, "HSE06-D3": -1.36, "ωB97M-V": -1.36}, {"member": "Ge(100)-(2×1), with one OH and one H on each dimer, and every OH on the same side of the row", "note": "0.8 per nm²; Hf bonded to the surface's O at 2.26 Å; the search also met a lower product of a reaction, at -1.74 eV in r²SCAN+rVV10; its class is unchecked against measurements", "r²SCAN+rVV10": -1.66, "rev-vdW-DF2": -1.42, "RPBE-D3": -1.21, "HSE06-D3": -1.77, "ωB97M-V": -1.87}], "agreement": {"margin": 0.05, "all methods": {"on_each_member's_sign": {"agree": 3, "disagree": 0}, "on_each_pair's_order": {"agree": 2, "disagree": 1}}, "rev-vdW-DF2 against r²SCAN+rVV10": {"on_each_member's_sign": {"agree": 3, "disagree": 0}, "on_each_pair's_order": {"agree": 2, "disagree": 0, "too_close_to_tell": 1}, "mean_difference": 0.2, "mean_absolute_difference_as_percent_of_the_mean_size": 14.6, "mean_absolute_difference_in_changes_between_members_as_percent_of_their_mean_size": 17.8}, "RPBE-D3 against r²SCAN+rVV10": {"on_each_member's_sign": {"agree": 3, "disagree": 0}, "on_each_pair's_order": {"agree": 2, "disagree": 0, "too_close_to_tell": 1}, "mean_difference": 0.347, "mean_absolute_difference_as_percent_of_the_mean_size": 25.2, "mean_absolute_difference_in_changes_between_members_as_percent_of_their_mean_size": 53.3}, "HSE06-D3 against r²SCAN+rVV10": {"on_each_member's_sign": {"agree": 3, "disagree": 0}, "on_each_pair's_order": {"agree": 2, "disagree": 0, "too_close_to_tell": 1}, "mean_difference": -0.123, "mean_absolute_difference_as_percent_of_the_mean_size": 9.0, "mean_absolute_difference_in_changes_between_members_as_percent_of_their_mean_size": 8.9}, "ωB97M-V against r²SCAN+rVV10": {"on_each_member's_sign": {"agree": 3, "disagree": 0}, "on_each_pair's_order": {"agree": 2, "disagree": 0, "too_close_to_tell": 1}, "mean_difference": -0.187, "mean_absolute_difference_as_percent_of_the_mean_size": 13.6, "mean_absolute_difference_in_changes_between_members_as_percent_of_their_mean_size": 13.3}}}]}